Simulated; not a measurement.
{"formula": "BaAu2F12", "space_group": "P1", "property": "effective masses", "method": {"name": "r²SCAN+rVV10 without spin–orbit coupling or phonons, as the bare bands' conductivity masses, averaged over each edge's carriers at 300 K", "program": "The DFT code and BoltzTraP2 26.3.1"}, "notes": ["A carrier's mass is the harmonic mean over directions.", "The distance to the next band is the least at one k-point, among the states within 0.1 eV of the edge.", "Spin–orbit coupling on its heavy atoms can change the masses markedly.", "Coordinates of k are in the reciprocal axes of the conventional cell.", "The remaining notes are on the crystal's structure and ground state.", "In our tests on compounds of Rh, Ir, Pd, Pt or Au with oxygen or a halogen, the gap in r²SCAN+rVV10 was typically 30 to 50% narrower than HSE06's, which may itself be too wide."], "caution": "Some of these results are doubtful; see the notes after them.", "values": {"electron_mass_mₑ": 4.5, "electron_masses_by_direction_mₑ": {"at 11° from [011]": 2.9, "at 25° from the normal to the ac plane": 4.9, "at 16° from a": 8.1}, "electron_mass_within_layers_mₑ": 5.7, "electron_density_of_states_mass_mₑ": 6.1, "effective_density_of_conduction_states_at_300_K_per_cm3": 3.8e+20, "conduction_bottom_at": "zone-boundary point k = (0, 0.5, 0)", "distance_to_the_next_conduction_band_eV": 0.07, "hole_mass_mₑ": 8.6, "hole_masses_by_direction_mₑ": {"at 19° from b": 5.4, "at 5° from [111]": 7.6, "at 19° from a": 29}, "hole_mass_within_layers_mₑ": 9.2, "hole_density_of_states_mass_mₑ": 7.7, "effective_density_of_valence_states_at_300_K_per_cm3": 5.4e+20, "valence_top_at": "zone-boundary point k = (0, 0.5, 0)", "distance_to_the_next_valence_band_eV": 0.09}, "structure": {"cell": {"a": 4.939, "b": 5.432, "c": 9.7, "alpha": 89.68, "beta": 104.31, "gamma": 116.94}, "sites": [["Ba", "1a", 0, 0, 0], ["Au", "1a", 0.4324, 0.3337, 0.7429], ["Au", "1a", 0.9675, 0.4584, 0.259], ["F", "1a", -0.0115, 0.1108, 0.7142], ["F", "1a", 0.0882, 0.5475, 0.0807], ["F", "1a", 0.189, 0.2432, 0.2854], ["F", "1a", 0.3264, 0.7817, 0.3604], ["F", "1a", 0.3881, 0.6181, 0.6447], ["F", "1a", 0.4148, 0.1568, 0.5731], ["F", "1a", 0.4473, 0.5063, 0.9227], ["F", "1a", 0.4794, 0.0489, 0.8546], ["F", "1a", 0.6059, 0.1259, 0.1446], ["F", "1a", 0.7452, 0.6728, 0.2147], ["F", "1a", 0.8368, 0.3599, 0.4259], ["F", "1a", 0.8805, 0.5633, 0.7887]], "relaxed_in": "r²SCAN+rVV10", "starting_structure": "a guess, made by putting other elements into another crystal's structure, and relaxing or resizing it with learned potentials"}, "ground_state": {"method": "r²SCAN+rVV10", "program": "dft", "energy_above_hull_meV_per_atom": 0, "magnetic_order": "none"}, "notes_on_the_results": {"notes": ["The remaining notes are on the crystal's structure and ground state.", "Only estimates put some other structures of this formula higher, so one may still be lower. They rest partly on a stored DFT result in the DFT code's r²SCAN, shifted by a fit to the scale of the DFT code's r²SCAN+rVV10, and partly on structures that a learned potential relaxed, and DFT didn't."], "on_the_method": {"known_error": "We have no test on bands as narrow as its electrons' and holes', whose masses depend strongly on the functional, and whose real carriers often hop as small polarons."}}, "run_times": {"this_property": ["r²SCAN+rVV10 single point with band energies, 5 runs (15 atoms, 60 k-points): from 11 s (bands at 21 k-points) to 42 s (bands at 320 k-points) on 16 vCPUs (AMD EPYC), summing to 2.2 min.", "BoltzTraP2, band interpolation and Boltzmann transport (15 atoms, 9 bands, 434 irreducible k-points): 11 s on 4 vCPUs (AMD EPYC).", "Together these used 37 vCPU-minutes."]}}